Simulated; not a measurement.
{"property": "local vibrational modes of a defect", "host": "4H-SiC", "formula": "SiC", "defect": "Ga on a site of Si paired with an interstitial C", "symbol": "Ga_Si–C_i", "charge": "-1", "space_group_of_the_host": "P6_3mc", "series": ["Local modes of an interstitial C paired with another defect, in 4H-SiC", "Local modes of Ga_Si–C_i in 4H-SiC, by charge", "Local modes of Ga_Si–C_i(-1) across hosts"], "method": "Every value is calculated by DFT, and not measured, in the plane-wave PAW program VASP 6.6.1, and is in the meta-GGA r²SCAN unless it's under another method's name. The cell has 96 sites, on the lattice of r²SCAN in our DFT code, with one mean-value k-point, a cutoff of 500 eV and the PAW files C_GW_new, Ga_d_GW and Si. Its charge has a uniform background, and its forces no correction for that. Each run began with a rough one in PBEsol, from neutral atoms, whose mismatch in charge can set off a BRMIX warning there. The form and spin that it starts from were the lowest at this charge in HSE06, in a search of many sites, shapes and spins in our DFT code, on an earlier build, in which this charge is stable for some Fermi levels. That leaves out states whose carrier spreads into the host's bands. Such a search misses a lower form in about 4% of cases. r²SCAN relaxed that start, and moved the light atom (C#1) by ±0.02 Å along three axes. The other force constants began as the perfect supercell's in r²SCAN, with guessed springs for new bonds. Those that a local mode needs were then calculated, by further moves along it, until at least 95% of it lay along calculated moves. That analysis is by our own code. To compare methods, the screened hybrid HSE06 and the GGAs PBEsol and RPBE were each set to relax the defect in that cell, and to move it there along the highest of those modes, up to three (only the highest of a degenerate set), allowing for a small change in their shape. All keep that one lattice. Each method's own would change its values. There is no dispersion term, spin–orbit coupling, temperature or zero-point expansion of the lattice.", "lab_check": "For modes of heavier atoms, r²SCAN passed a check against 45 measured lines in semiconductors, with none in an oxide. It found no mode for one. Its harmonic values of the rest were 2.0% off on average and 9% at worst, and its changes between defects in one host were 8% off, with the right sign in 269 of the 270 that were over 3%. HSE06 was about 2% off, and PBEsol and RPBE 3 to 4% too low. Over both H and heavier atoms, 45 isotope shifts were 4.6% off. Most of the measured lines were read in abstracts, reviews and tables, and no mode in a gap of the host's bands was among them.", "known_error": "In 95 defects in oxides, nitrides and other crystals with wide gaps, a cell of about twice this size changed local modes by 0.5% on average and 2.6% at most, but for one that relaxed otherwise. A 2×2×2 k-mesh changed those of about 120 defects by 0.2% on average and 3% at most. Harder PAW files at 950 eV changed 115 defects' modes by 0.5% on average and 7% at most. Moving every atom changed three defects' by at most 0.2%. A mode near a band's edge can count as local in one cell and not in another, and one can be missed if it's weakly localised, above all in a gap, or if it lies mostly on a displaced neighbour. Under 1,000 cm⁻¹ HSE06's values, which come from its forces, are now and then rough. ", "definitions": "A local mode here lies outside the perfect crystal's phonon bands (over 1% above their top, or in a gap and 2.5% clear of them), and has at least 30% of its kinetic energy on the light atoms and their neighbours. The defect's other atoms may have modes of their own, which are given apart, and only where they were calculated and lie over 2% above the bands. The point group is that of the atoms within about 3 Å of the defect, to 0.05 Å. Modes that it makes degenerate are given as one, at their mean, since the cell's shape and its k-points can split them, and can lower the point group too. Wavenumbers are harmonic unless they're called anharmonic, and are for each element's commonest isotope. Whether a mode shows in infrared absorption or Raman scattering isn't calculated. A light atom's force constants and own wavenumbers are with every other atom held, along its three principal axes, and aren't lines of a spectrum. Its quartiles are those of the wavenumbers among which its kinetic energy along that axis is shared once all atoms move. Inside the host's bands these are rough, since they rest mostly on the perfect crystal's force constants, and are no sharp lines. A small v is a vacancy.", "structure_in_r²SCAN": {"shape": "One Ga lies on a 4-fold site of Si, with 5 C at 1.97 to 2.14 Å. One C lies 0.72 Å from a 4-fold site of C, with 1 C at 1.35 Å, 2 Si at 1.78 to 1.87 Å and 1 Ga at 2.13 Å. Those two atoms are 2.13 Å apart. Of the host's other atoms, these have drawn apart: Si–C from 1.88 to 2.83 Å.", "point_group": "Cs", "atoms_Å": {"C#1": "0.000 0.000 0.000", "C#2": "-1.345 -0.001 -0.007", "Si#3": "1.115 -1.041 0.915", "Si#4": "-0.673 -0.035 -1.748", "Ga#5": "-0.672 1.820 0.890", "Si#6": "-2.459 -1.041 0.912"}, "largest_force_left_eV/Å": 0.01}, "electrons_in_r²SCAN": {"net_spin_μB": 0, "least_gap_within_one_spin_at_the_k_point_eV": 1.26, "energies_of_other_net_spins_above_it_unrelaxed_eV": {"2 μB": 0.96}}, "top_of_the_host's_phonon_bands_in_r²SCAN": "956 cm⁻¹, from the force constants of a perfect cell of 160 sites. Those lack the long-range field of the longest longitudinal optical waves, which may lie higher, or in a gap. Without that field a gap among the optical bands can also close, and a mode in it then isn't listed.", "local_modes": [{"r²SCAN_wavenumber_cm⁻¹": 1580, "degeneracy": 1, "lies": "65% above the host's phonon bands", "motion": "It mainly stretches C#2–C#1.", "shares_of_its_kinetic_energy": {"C#1": 0.49, "C#2": 0.49}, "moves_for_a_longest_of_1": {"C#1": "0.98 -0.13 0.14", "C#2": "-0.98 -0.13 0.13", "Si#3": "-0.03 0.04 -0.03", "Si#4": "0.00 0.01 -0.06", "Si#6": "0.03 0.04 -0.03"}, "changes_of_bonds_with_those_moves": {"C#1–C#2": 1.96, "C#1–Si#3": -0.82, "C#1–Si#4": 0.54, "C#1–Ga#5": 0.37}, "direction_of_C#1's_move": "82° from the c axis", "isotopes_in_r²SCAN": [{"change": "¹³C in place of ¹²C at C#1", "wavenumber_cm⁻¹": 1550, "shift_cm⁻¹": -30.0}, {"change": "¹³C in place of ¹²C at C#2", "wavenumber_cm⁻¹": 1550, "shift_cm⁻¹": -29.9}], "by_method_cm⁻¹": {"r²SCAN": 1580, "HSE06": 1607, "PBEsol": 1539, "RPBE": 1538}, "methods'_range_as_%_of_their_mean": 4.5}, {"r²SCAN_wavenumber_cm⁻¹": 657, "degeneracy": 1, "lies": "in the gap between the host's phonon bands, from 627 to 740 cm⁻¹", "shares_of_its_kinetic_energy": {"Si#4": 0.19, "C#2": 0.15, "C#1": 0.13, "Si#6": 0.11, "Si#3": 0.1}, "moves_for_a_longest_of_1": {"C#1": "0.08 0.84 0.43", "C#2": "-0.08 0.88 0.47", "Si#3": "0.31 -0.38 0.21", "Si#4": "0.00 -0.14 -0.73", "Ga#5": "0.00 -0.05 -0.01", "Si#6": "-0.32 -0.39 0.22"}, "changes_of_bonds_with_those_moves": {"C#1–C#2": 0.15, "C#1–Si#3": 0.74, "C#1–Si#4": 1.13, "C#1–Ga#5": -0.92}, "isotopes_in_r²SCAN": [{"change": "¹³C in place of ¹²C at C#1", "wavenumber_cm⁻¹": 654, "shift_cm⁻¹": -3.1}], "by_method_cm⁻¹": {"r²SCAN": 657, "HSE06": 658, "PBEsol": 639, "RPBE": 643}, "methods'_range_as_%_of_their_mean": 2.9}], "light_atoms_in_r²SCAN": [{"atom": "C#1", "neighbours_Å": {"C#2": 1.345, "Si#3": 1.778, "Si#4": 1.873, "Ga#5": 2.135}, "principal_axes": [{"axis": "-0.95 0.20 -0.22", "force_constant_eV/Å²": 65.0, "own_wavenumber_cm⁻¹": 1213, "quartiles_cm⁻¹": [570, 960, 1580]}, {"axis": "0.27 0.28 -0.92", "force_constant_eV/Å²": 21.2, "own_wavenumber_cm⁻¹": 693, "quartiles_cm⁻¹": [470, 620, 810]}, {"axis": "0.12 0.94 0.32", "force_constant_eV/Å²": 12.4, "own_wavenumber_cm⁻¹": 531, "quartiles_cm⁻¹": [400, 500, 600]}]}], "bonds_by_method_Å": {"C#1–C#2": {"r²SCAN": 1.345, "HSE06": 1.343, "PBEsol": 1.352, "RPBE": 1.355}}, "host_crystal": {"primitive_cell_Å": ["3.0779 0.0000 0.0000", "-1.5390 2.6655 0.0000", "0.0000 0.0000 10.0772"], "supercell_matrices": {"96 sites": [[4, 2, 0], [-2, 2, 0], [1, 2, 1]]}}, "run_times": ["r²SCAN relaxation, force constants and local modes, in VASP, in the small cell (97 atoms): 1,728 s on 16 vCPUs (AMD EPYC).", "HSE06 relaxation and displacements, in VASP, in the small cell (97 atoms): 952 s on 32 vCPUs (Intel Xeon).", "PBEsol relaxation and displacements, in VASP, in the small cell (97 atoms): 240 s on 16 vCPUs (AMD EPYC).", "RPBE relaxation and displacements, in VASP, in the small cell (97 atoms): 246 s on 16 vCPUs (AMD EPYC).", "r²SCAN single point at another spin, in VASP, in the small cell (97 atoms): 148 s on 16 vCPUs (AMD EPYC)."]}